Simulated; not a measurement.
{"property": "how strain changes a point defect's energies", "host": "crystalline InGaZnO4 with Ga and Zn ordered", "formula": "InGaZnO4", "defect": "Zr on a site of Ga", "symbol": "Zr_Ga", "method": "Plane-wave PAW DFT, in a supercell of 168 sites with one k-point away from Γ, Gaussian smearing of 0.01 eV and no symmetry, at 0 K and without vibrations, dispersion or spin–orbit coupling. Each charge starts from its own lowest site, structure and spin, which a search of many sites, rebonded shapes and random moves had found in r²SCAN and HSE06, without strain. HSE06 relaxed the atoms to 0.005 eV/Å without strain, and to 0.01 at each strain of the series. DD-r²SCAN and r²SCAN each moved the atoms again, without strain. Each method has its own lattice and elastic constants, and its cutoff's middle is 510 eV in HSE06, 570 eV in DD-r²SCAN and 570 eV in r²SCAN. DD-r²SCAN is a dielectric-dependent global hybrid on r²SCAN, whose 24.7% of exact exchange is the inverse of r²SCAN's optical permittivity. Each relaxed cell was searched for lower electronic states. A strained one starts from the unstrained structure and magnetic order, so another form may come lower under strain. Dipoles come from the stress less the perfect supercell's, averaged over the defect's own symmetry. Charged formation energies have Kumagai and Oba's correction, with r²SCAN's static permittivity and its slope in the strain. Their dipoles take the band edge's own slope, in place of the program's estimated offset.", "known_error": "Against measurements, and as a share of their mean size, HSE06 missed the volumes of 12 dopants in Si, Ge, GaAs and diamond by 20% on average, the pressure shifts of 16 levels in Si, Ge, GaAs and InP by 19%, and the traceless dipoles of 6 defects in Si and diamond by 26%, with every clear sign right. Most of those levels' shifts are largely the band's own. No other host was checked, and so no oxide or nitride.", "definitions": "Strain and stress are positive in tension. The conventional cell's a lies along x and its b in the plane of x and y, and tensors are listed as xx, yy, zz, yz, xz and xy. The elastic dipole is minus the formation energy's slope in the strain, with the atoms' chemical potentials fixed. The relaxation volume is that energy's slope in the pressure, where 1 Å³ is 6.24 meV/GPa. It's the crystal's change of volume at a fixed number of sites. An atom's listed neighbours are only its nearest, and may leave out bonds that are over about a tenth longer. A charged defect's values depend on where its electrons go, and have the Fermi level tied to the valence band's top unless they name the conduction band. Where a strain splits either edge, dipoles and slopes take its mean, while the series takes the highest valence state and the lowest conduction one. Under biaxial strain the crystal is a film on the named plane with a free face, and under uniaxial stress a bar along the named direction with free sides, both by linear elasticity. The values hold only for the printed form and its copies under the host's symmetry. Any form on an unlike site or along an unlike bond wasn't strained, though it can lie close in energy and have slopes of the other sign.", "notes": [], "host_crystal": {"space_group": "P2/m", "a_b_c_Å": {"HSE06": [5.751, 3.292, 8.862], "DD-r²SCAN": [5.718, 3.272, 8.774], "r²SCAN": [5.758, 3.296, 8.828]}, "β_in_HSE06_degrees": 103.1, "volume_per_atom_Å3": {"HSE06": 11.67, "DD-r²SCAN": 11.42, "r²SCAN": 11.65}, "bulk_modulus_GPa": {"HSE06": 171, "DD-r²SCAN": 189, "r²SCAN": 176}, "elastic_constants_in_HSE06_GPa": {"C11": 278, "C12": 146, "C13": 133, "C15": 8, "C22": 283, "C23": 132, "C25": -10, "C33": 206, "C35": 2, "C44": 73, "C46": -11, "C55": 71, "C66": 66}, "band_gap_eV": {"HSE06": 3.03, "DD-r²SCAN": 4.2, "r²SCAN": 1.79}, "gap_under_pressure_meV_per_GPa": {"HSE06": 23.1, "DD-r²SCAN": 23.0, "r²SCAN": 19.7}, "dipole_to_add_per_unit_charge_for_the_conduction_band_in_HSE06_eV": [6.1, 8.3, 1.0, 0.0, 0.0, 0.0]}, "states": [{"charge": 1, "net_spin_μB": 0, "structure_in_HSE06": {"point_group_within_0.1_Å": "m", "in_words": "One Zr has 4 O at 1.94 to 2.03 Å and 1 O at 2.21 Å, and lies on a site of Ga, which in the perfect crystal has 5 neighbours at a mean 1.95 Å.", "nearest_atoms_Å": ["Zr 0.00 0.00 0.00", "O -1.93 0.00 -0.19", "O 0.95 1.74 -0.19", "O 0.95 -1.75 -0.19", "O 0.01 0.00 2.03", "O -0.06 0.00 -2.21"]}, "Bader_charges_and_volumes_in_HSE06": "Zr +2.64 e and 11.0 Å³; the perfect host's Ga +1.99 e and 8.0 Å³; the perfect host's In +1.98 e and 11.6 Å³; the perfect host's O -1.33 e and 13.1 Å³; the perfect host's Zn +1.35 e and 9.8 Å³", "elastic_dipole_eV": {"HSE06": [8.5, 8.4, 16.7, 0.0, 0.3, 0.0], "DD-r²SCAN": [9.5, 9.5, 18.1, 0.0, 0.2, 0.0], "r²SCAN": [8.9, 9.0, 17.6, 0.0, 0.0, 0.0]}, "relaxation_volume_Å3": {"HSE06": 12.0, "DD-r²SCAN": 11.7, "r²SCAN": 11.9}, "relaxation_volume_with_the_Fermi_level_at_the_conduction_band_Å3": {"HSE06": 15.7, "DD-r²SCAN": 15.4, "r²SCAN": 15.1}, "slopes_of_the_formation_energy": {"meV_per_%_of_biaxial_strain": {"(0 0 1)": {"HSE06": 47, "DD-r²SCAN": 33, "r²SCAN": 37}}, "meV_per_%_of_strain_under_uniaxial_stress": {"[1 0 0]": {"HSE06": 17, "DD-r²SCAN": 12, "r²SCAN": 14}}}}], "agreement_of_the_methods": "Each of the defect's volumes and slopes has 3 methods. Of the 4 that aren't close to zero, they agree on every sign, and their range is a median 17% of the largest size.", "series_in_HSE06": {"hydrostatic_pressure": {"volume_change_%": [-1.5, 0.0, 1.5], "pressure_GPa": [2.68, 0.0, -2.45], "band_gap_eV": [3.092, 3.032, 2.974], "charge_+1": {"change_in_formation_energy_meV": [193, 0, -188], "the_same_at_the_conduction_band_meV": [253, 0, -246], "mean_distance_from_Zr_to_its_4_nearest_O_Å": [1.984, 1.99, 1.996]}}, "biaxial_strain_on_(0 0 1)": {"strain_%": [-2.0, -1.0, 0.0, 1.0, 2.0], "stress_GPa": [-5.47, -2.64, 0.0, 2.47, 4.77], "volume_change_per_unit_strain": 0.71, "band_gap_eV": [3.303, 3.166, 3.032, 2.904, 2.783], "rise_of_the_valence_top_beyond_its_mean_slope_meV": [0, 0, 0, -1, -5], "charge_+1": {"change_in_formation_energy_meV": [-72, -42, 0, 50, 104], "the_same_at_the_conduction_band_meV": [198, 91, 0, -78, -146], "mean_distance_from_Zr_to_its_4_nearest_O_Å": [1.984, 1.986, 1.99, 1.993, 1.998]}}, "uniaxial_stress_along_[1 0 0]": {"strain_%": [-1.0, 0.0, 1.0], "stress_GPa": [-1.73, 0.0, 1.7], "volume_change_per_unit_strain": 0.24, "band_gap_eV": [3.063, 3.032, 3.002], "charge_+1": {"change_in_formation_energy_meV": [-17, 0, 16], "the_same_at_the_conduction_band_meV": [13, 0, -14], "mean_distance_from_Zr_to_its_4_nearest_O_Å": [1.989, 1.99, 1.991]}}}, "run_times": ["HSE06 relaxation and search for lower states of the perfect supercell, in the DFT code (168 atoms): 39 s on one H100.", "HSE06 relaxation and search for lower states, in the DFT code (168 atoms): 39 s on one H200.", "HSE06 relaxations and searches for lower states under strain of the perfect supercell, in the DFT code, 3 runs (168 atoms): 62 to 110 s each on one H200.", "HSE06 relaxations and searches for lower states under strain, in the DFT code (168 atoms): 214 s on one H100.", "DD-r²SCAN relaxation and search for lower states of the perfect supercell, in the DFT code (168 atoms): 48 s on one H200.", "DD-r²SCAN relaxation and search for lower states, in the DFT code (168 atoms): 45 s on one H100.", "r²SCAN relaxation and search for lower states of the perfect supercell, in the DFT code (168 atoms): 88 s on 16 vCPUs (AMD EPYC).", "r²SCAN relaxation and search for lower states, in the DFT code (168 atoms): 151 s on 16 vCPUs (AMD EPYC)."]}